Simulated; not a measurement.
{"formula": "FrSnBr3", "space_group": "Pm-3m", "property": "effective masses", "method": {"name": "r²SCAN+rVV10 without spin–orbit coupling or phonons, as the bare bands' conductivity masses, averaged over each edge's carriers at 300 K", "program": "The DFT code and BoltzTraP2 26.3.1"}, "notes": ["The distance to the next band is the least at one k-point, among the states within 0.1 eV of the edge.", "A density-of-states mass gives the effective density of states at 300 K, and can lie under the conductivity mass where a band isn't parabolic.", "Spin–orbit coupling on its heavy atoms can change the masses markedly.", "The remaining notes are on the crystal's structure and ground state.", "Nearly all the compounds of Fr from which the hull is built are copies of like elements' compounds, so a missing competing phase is likelier than usual.", "The ground state's two gaps alone don't show whether spin–orbit coupling has inverted the bands.", "With spin–orbit coupling a gap in r²SCAN+rVV10 is usually too narrow, unless the bands are inverted, so it needn't be nearer the real one than the gap without."], "caution": "Some of these results are doubtful; see the notes after them.", "values": {"electron_mass_mₑ": 0.26, "electron_density_of_states_mass_mₑ": 0.76, "effective_density_of_conduction_states_at_300_K_per_cm3": 1.7e+19, "conduction_bottom_at": "R", "distance_to_the_next_conduction_band_eV": 0.0, "hole_mass_mₑ": 0.057, "hole_density_of_states_mass_mₑ": 0.05, "effective_density_of_valence_states_at_300_K_per_cm3": 2.8e+17, "valence_top_at": "R", "distance_to_the_next_valence_band_eV": 2.96}, "structure": {"cell": {"a": 5.784}, "sites": [["Fr", "1a", 0, 0, 0], ["Sn", "1b", 0.5, 0.5, 0.5], ["Br", "3c", 0, 0.5, 0.5]], "relaxed_in": "r²SCAN+rVV10", "starting_structure": "a guess, made by putting other elements into another crystal's structure, with its cell estimated from like compounds, by learned potentials and a fit to DFT's volumes"}, "ground_state": {"method": "r²SCAN+rVV10", "program": "dft", "energy_above_hull_meV_per_atom": 0, "magnetic_order": "none"}, "notes_on_the_results": {"notes": ["Three bands meet at the conduction bottom, to within 5 meV.", "The remaining notes are on the crystal's structure and ground state.", "In r²SCAN+rVV10, a gap as narrow as this crystal's is often half the real one, or less."], "on_the_method": {"known_error": "Spin–orbit coupling takes much of this crystal's gap, so these masses can be far off, which our tests don't cover."}}, "run_times": {"this_property": ["r²SCAN+rVV10 single point with band energies, 4 runs (5 atoms, 108 k-points): from 8 s (bands at 1 k-point) to 17 s (bands at 124 k-points) on 4 vCPUs (Intel Xeon), summing to 48 s.", "r²SCAN+rVV10 single point with band energies, 3 runs (5 atoms, 108 k-points): from 8 s (bands at 218 k-points) to 15 s (bands at 320 k-points) on 16 vCPUs (Intel Xeon), summing to 33 s.", "BoltzTraP2, band interpolation and Boltzmann transport (5 atoms, 4 bands, 400 irreducible k-points): 8 s on 4 vCPUs (AMD EPYC).", "Together these used 13 vCPU-minutes."]}}